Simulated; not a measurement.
{"formula": "RhCmO3", "space_group": "Pnma", "property": "orbital make-up of the electronic states", "method": {"name": "r²SCAN, with Löwdin's projections of the states", "program": "our DFT code", "known_error": "In our tests on 61 crystals, our DFT code and VASP agreed within 0.05 eV on a centre and 1 point on a share nine times in ten, but another choice of orbitals often changes a share by 10 to 60% of itself, and typically moves a centre by 0.1 eV, or by 0.3 for an early metal's d and 0.7 for a metal's p."}, "notes": ["Our DFT code projects the states on free atoms' orbitals, made orthogonal by Löwdin's method, and our own script averages over energy, so counts and shares are approximate.", "A shell's centre is the mean energy of the middle 80% of its filled states, over all its element's atoms, and its marks are the means around their 10% and 90% points. Its count includes its share of the bonds, so a formally empty shell has one too.", "What a shell has below the lowest energy that is counted, as in the 2s bands of N, O and F, is left out, so its count can be short.", "Energies are from the valence-band top, and states are counted down to −12 eV. A shell may have gaps between its marks, so its centre is a mean and needn't be a level. Weight in a distant band can pull a mark far out, and the centre too.", "In reality the 5f states of Cm are much changed by spin–orbit coupling and by correlation, which are left out, so their figures are only a rough guide.", "The shares of the highest filled and the lowest empty state are means over any states that are degenerate with them. Those within 0.3 eV can differ, since a flatter band nearby can outweigh that state.", "The rest of the states lies in shells that aren't named, such as most elements' outer s, or in no orbital, as between the atoms. Most metals' empty p shells aren't projected on, so their neighbours' counts and shares take in part of that weight.", "The d shell of Cm is wide enough to take in part of the neighbours' states, so its weight in the filled states can be too high.", "The remaining notes are on the crystal's structure and ground state.", "Nearly all the compounds of Cm from which the hull is built are copies of like elements' compounds, so a missing competing phase is likelier than usual.", "With spin–orbit coupling a gap in r²SCAN is usually too narrow, so it needn't be nearer the real one than the gap without.", "r²SCAN can choose the wrong magnetic order, or give one to a crystal that really has none."], "values": {"filled_shells": {"Rh 4d": {"electrons_per_atom": 7.3, "centre_eV": -2.73, "lower_mark_eV": -6.2, "upper_mark_eV": -0.4}, "Cm 6d": {"electrons_per_atom": 1.2, "centre_eV": -4.49, "lower_mark_eV": -6.4, "upper_mark_eV": -1.4}, "Cm 5f": {"electrons_per_atom": 7.1, "centre_eV": -1.57, "lower_mark_eV": -2.9, "upper_mark_eV": -0.9}, "O 2p": {"electrons_per_atom": 4.8, "centre_eV": -4.1, "lower_mark_eV": -6.3, "upper_mark_eV": -1.2}}, "shares_within_0.3_eV_of_the_valence_band_top_percent": {"Rh 4d": 54, "O 2p": 33, "Cm 5f": 9, "Cm 6d": 2, "the rest": 2}, "shares_within_0.3_eV_of_the_conduction_band_bottom_percent": {"Rh 4d": 65, "O 2p": 23, "Cm 6d": 2, "Cm 5f": 1, "the rest": 9}, "shares_of_the_highest_filled_state_percent": {"Rh 4d": 60, "O 2p": 30, "Cm 5f": 6, "Cm 6d": 1, "the rest": 4}, "shares_of_the_lowest_empty_state_percent": {"Rh 4d": 66, "O 2p": 22, "Cm 6d": 3, "Cm 5f": 1, "the rest": 7}}, "structure": {"cell": {"a": 5.817, "b": 7.754, "c": 5.344}, "sites": [["Rh", "4a", 0, 0, 0], ["Cm", "4c", 0.0767, 0.25, 0.475], ["O", "4c", 0.4627, 0.25, 0.615], ["O", "8d", 0.1946, 0.5544, 0.6834]], "relaxed_in": "r²SCAN", "starting_structure": "a guess, made by putting other elements into another crystal's structure, with its cell estimated from like compounds, by learned potentials and a fit to DFT's volumes"}, "ground_state": {"method": "r²SCAN", "program": "our DFT code", "energy_above_hull_meV_per_atom": 0, "magnetic_order": "antiferromagnetic"}, "notes_on_the_results": {"notes": ["The remaining notes are on the crystal's structure and ground state.", "At its size, the gap in r²SCAN is typically 20 to 40% too narrow, by our tests, and can be under half the real one."]}, "run_times": {"this_property": ["Our DFT code, r²SCAN single point with density of states (20 atoms, 120 k-points, 770-point k-mesh for the density of states, spin-polarised): 4.7 min on 16 vCPUs (Intel Xeon)."]}}